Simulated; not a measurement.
{"material": "Cmcm SnSe(010) on Fm-3m BaF₂(110)", "family": "junctions of semiconductors and insulators", "design": {"substrate": "BaF2", "film": "SnSe Cmcm", "fit": 1}, "method": "One abrupt interface between two stoichiometric slabs in vacuum, at 0 K, with the film strained to the substrate. Indices are on the axes of each space group's standard setting. Each crystal was relaxed beforehand in r²SCAN+rVV10 in VASP. The learned potential PET-MAD ranked its faces and endings, and with D3 chose the arrangement, and but for magnetic metals and some other magnets set the film's thinning and inner displacements and each slab's far face, which DFT holds as they are. r²SCAN+rVV10 in our DFT code (PAW, 480 eV, dipole correction) relaxed up to 6 Å on each side of the interface, and the same atoms of each slab alone, for up to three pairs of endings. The values are those of the pair with the highest work of separation less the cost of its two cuts, which is the potential's less what the bare slabs gain in DFT. Band edges are those of the unstrained bulk crystals in HSE06, plus any spin–orbit shift from r²SCAN in VASP, lined up by the atoms' potentials in each slab's middle, and followed to the interface along any field there.", "check_against_measurements": {"summary": "The valence offsets were compared with published measurements on 103 pairs, whatever face was measured, and the conduction offsets on 40, many of them derived from measured gaps. They were 0.91 and 0.93 eV off (root mean square). Half of the valence offsets were within 0.38 eV, but 19 missed by over 1 eV, and the worst by 3.9 eV. Sorted afterwards, those with a face that is said to be made neutral by a partly filled plane, or with a warning of a field, did no better than predicting no change, and those with a gap of over 6 eV were about 1.2 eV off. The work and the dipole are unchecked. About a fifth of the library was added after this comparison: most of its magnets, ordered alloys and semimetals, every crystal of over 24 atoms, and those with Pr, Nd or a noble gas.", "properties": {"valence offset": {"bar": "missed, with a mean error in a change of 0.92 eV, against a bar of 0.35 and 1.76 for predicting no change", "least_change_taken_as_resolved": "0.95 eV"}, "conduction offset": {"bar": "missed, with a mean error in a change of 0.70 eV, against a bar of 0.35 and 1.42 for predicting no change", "least_change_taken_as_resolved": "0.95 eV"}}}, "known_limit": "Our DFT code often warns that a k-mesh, which is shifted off Γ, lacks the crystal's symmetry. For 107 bulk crystals with that warning, the HSE06 gaps were within 0.1 eV of VASP's. Its effect on the slabs is untested.", "warnings": ["Nothing tests how far the two crystals would react in time, or whether this interface could be grown. Other faces, endings or oxygen contents can give very different values."], "substrate": {"formula": "BaF2", "space_group": "Fm-3m", "lattice_lengths_A": [6.155, 6.155, 6.155], "face": "(110)", "cells_in_the_ending": 1, "outer_planes_before_relaxing": "BaF₂, BaF₂ at 2.2 Å", "on_the_relaxed_bare_face": "each element's outermost atom lies at a depth of 0.0 Å for F and 0.1 Å for Ba", "hse06_gap_eV": 8.84, "r2scan_rvv10_gap_without_spin_orbit_coupling_eV": 7.31, "spin_orbit_coupling_included": true, "bare_ionisation_energy_eV": 8.22, "bare_electron_affinity_eV": -0.62}, "film": {"formula": "SnSe", "space_group": "Cmcm", "lattice_lengths_A": [4.255, 11.738, 4.228], "face": "(010)", "cells_in_the_ending": 1, "outer_planes_before_relaxing": "SnSe, SnSe at 2.8 Å", "on_the_relaxed_bare_face": "each element's outermost atom lies at a depth of 0.0 Å for Sn and 0.3 Å for Se", "note": "The lattice lengths are the unstrained crystal's, and the bare levels the strained film's.", "hse06_gap_eV": 0.49, "r2scan_rvv10_gap_without_spin_orbit_coupling_eV": 0.32, "spin_orbit_coupling_included": true, "bare_ionisation_energy_eV": 4.42, "bare_electron_affinity_eV": 3.94}, "fit": "3 cells of SnSe(010) on 2 of BaF₂(110), with [100] along [1-10], in 53.6 Å² and 102 atoms; the film is strained by +2.3% and −2.9% in the plane and +0.3% along its normal", "values": {"valence_offset_eV": 4.69, "conduction_offset_eV": -3.65, "work_of_separation_J_per_m2": 0.37, "shortest_distance_across_A": 3.0, "interface_dipole_eV": 0.9, "alignment": "straddling (type I), with the lower conduction edge in SnSe and the higher valence edge in SnSe"}, "standard_errors": {}, "definitions": {"valence_offset_eV": "The film's valence edge less the substrate's.", "conduction_offset_eV": "The film's conduction edge less the substrate's.", "work_of_separation_J_per_m2": "The energy to part the interface into two relaxed slabs, with the film still strained.", "shortest_distance_across_A": "The shortest distance between an atom of the substrate and one of the film.", "interface_dipole_eV": "How far joining raises the film's levels against the substrate's, from where a common vacuum level puts them."}, "search": ["the learned potential PET-MAD, with D3's dispersion, relaxed 32 placings, and has a work of separation of 0.42 J/m² for this one", "BaF₂ ends, before relaxing and in one cell of its face, in BaF₂, BaF₂ at 2.2 Å", "SnSe ends, before relaxing and in one cell of its face, in SnSe, SnSe at 2.8 Å"], "other_endings": [], "bonding": "shortest distance across 3.00 Å (Sn–F, the film's atom first); contacts within 1.17 times their covalent radii and 0.7 Å of both atoms' shortest: Se–Ba 3.7 per nm² at 3.44–3.46 Å, Sn–Ba 3.7 per nm² at 3.72–3.75 Å", "structure": {"cell_A": [[4.352, 0.0, 0.0], [0.0, 12.31, 0.0], [0.0, 0.0, 56.0]], "symbols": "Ba F F Ba F F Ba F F Ba F F Ba F F Ba F F Ba F F Ba F F Ba F F Ba F F Ba F F Ba F F Ba F F Ba F F Ba F F Ba F F Ba F F Ba F F Sn Se Se Sn Sn Se Se Sn Sn Se Se Sn Sn Se Se Sn Sn Se Se Sn Sn Se Se Sn Sn Se Se Sn Sn Se Se Sn Sn Se Se Sn Sn Se Se Sn Sn Se Se Sn Sn Se Se Sn", "substrate_atoms": 54, "positions_from_the_learned_potential_A": [[4.35, 0.0, 7.62], [2.18, 1.42, 7.55], [2.18, 4.73, 7.54], [2.17, 3.08, 9.6], [4.35, 4.63, 9.68], [0.0, 1.53, 9.68], [4.35, 0.0, 11.88], [2.18, 1.55, 11.84], [2.18, 4.61, 11.84], [2.18, 3.08, 14.04], [0.0, 4.62, 14.04], [0.0, 1.54, 14.04], [0.0, 0.0, 16.22], [2.18, 1.54, 16.22], [2.18, 4.62, 16.22], [2.18, 3.08, 18.39], [0.0, 4.62, 18.39], [0.0, 1.54, 18.39], [0.0, 12.31, 20.55], [2.18, 1.55, 20.62], [2.18, 4.61, 20.62], [2.19, 3.07, 22.82], [0.01, 4.61, 22.78], [0.01, 1.54, 22.78], [0.02, 0.0, 24.83], [2.21, 1.55, 25.04], [2.21, 4.6, 25.06], [4.35, 6.16, 7.62], [2.18, 7.58, 7.55], [2.18, 10.89, 7.54], [2.17, 9.23, 9.6], [4.35, 10.78, 9.68], [0.0, 7.68, 9.68], [4.35, 6.16, 11.88], [2.18, 7.7, 11.84], [2.18, 10.77, 11.84], [2.18, 9.23, 14.04], [0.0, 10.77, 14.04], [0.0, 7.69, 14.04], [0.0, 6.16, 16.22], [2.18, 7.69, 16.22], [2.18, 10.77, 16.22], [2.18, 9.23, 18.39], [0.0, 10.77, 18.39], [0.0, 7.69, 18.39], [0.0, 6.16, 20.55], [2.18, 7.69, 20.59], [2.18, 10.77, 20.59], [2.18, 9.24, 22.8], [0.01, 10.78, 22.75], [0.0, 7.68, 22.75], [0.01, 6.15, 24.82], [2.17, 7.57, 24.88], [2.18, 10.89, 24.87], [2.53, 1.06, 48.46], [0.63, 3.11, 48.18], [2.79, 1.06, 45.75], [0.31, 3.11, 45.47], [0.76, 1.11, 42.54], [2.94, 3.17, 42.28], [0.76, 1.12, 39.83], [2.94, 3.17, 39.58], [2.94, 1.11, 36.65], [0.76, 3.17, 36.4], [2.94, 1.12, 33.95], [0.76, 3.17, 33.69], [0.2, 1.17, 30.75], [2.7, 3.14, 30.32], [0.6, 1.1, 28.02], [2.46, 3.14, 27.38], [2.53, 5.16, 48.46], [0.63, 7.21, 48.18], [2.79, 5.16, 45.75], [0.31, 7.21, 45.47], [0.76, 5.22, 42.54], [2.94, 7.27, 42.28], [0.76, 5.22, 39.83], [2.94, 7.27, 39.58], [2.94, 5.22, 36.65], [0.76, 7.27, 36.4], [2.94, 5.22, 33.95], [0.76, 7.27, 33.69], [0.2, 5.1, 30.75], [2.73, 7.23, 30.56], [0.61, 5.17, 28.02], [2.47, 7.28, 27.86], [2.53, 9.26, 48.46], [0.63, 11.32, 48.18], [2.79, 9.27, 45.75], [0.31, 11.32, 45.47], [0.76, 9.32, 42.54], [2.94, 11.37, 42.28], [0.76, 9.32, 39.83], [2.94, 11.37, 39.58], [2.94, 9.32, 36.65], [0.76, 11.37, 36.4], [2.94, 9.32, 33.95], [0.76, 11.37, 33.69], [0.24, 9.29, 30.78], [2.73, 11.35, 30.57], [0.57, 9.29, 28.03], [2.46, 11.32, 27.88]], "relaxed_positions_A": [[4.35, 0.0, 7.62], [2.18, 1.42, 7.55], [2.18, 4.73, 7.54], [2.17, 3.08, 9.6], [4.35, 4.63, 9.68], [0.0, 1.53, 9.68], [4.35, 0.0, 11.88], [2.18, 1.55, 11.84], [2.18, 4.61, 11.84], [2.18, 3.08, 14.04], [0.0, 4.62, 14.04], [0.0, 1.54, 14.04], [0.0, 0.0, 16.22], [2.18, 1.54, 16.22], [2.18, 4.62, 16.22], [2.18, 3.08, 18.39], [0.0, 4.62, 18.39], [0.0, 1.54, 18.39], [0.0, 12.31, 20.56], [2.18, 1.55, 20.6], [2.18, 4.61, 20.6], [2.18, 3.08, 22.82], [0.0, 4.62, 22.76], [0.01, 1.54, 22.76], [0.01, 0.01, 24.83], [2.2, 1.51, 24.96], [2.18, 4.65, 24.97], [4.35, 6.16, 7.62], [2.18, 7.58, 7.55], [2.18, 10.89, 7.54], [2.17, 9.23, 9.6], [4.35, 10.78, 9.68], [0.0, 7.68, 9.68], [4.35, 6.16, 11.88], [2.18, 7.7, 11.84], [2.18, 10.77, 11.84], [2.18, 9.23, 14.04], [0.0, 10.77, 14.04], [0.0, 7.69, 14.04], [0.0, 6.16, 16.22], [2.18, 7.69, 16.22], [2.18, 10.77, 16.22], [2.18, 9.23, 18.39], [0.0, 10.77, 18.39], [0.0, 7.69, 18.39], [0.0, 6.16, 20.56], [2.18, 7.69, 20.58], [2.18, 10.77, 20.58], [2.17, 9.24, 22.8], [-0.0, 10.78, 22.74], [-0.0, 7.69, 22.73], [-0.0, 6.15, 24.82], [2.16, 7.59, 24.85], [2.17, 10.88, 24.84], [2.47, 1.03, 48.46], [0.57, 3.08, 48.18], [2.73, 1.03, 45.75], [0.25, 3.08, 45.47], [0.7, 1.09, 42.54], [2.88, 3.14, 42.28], [0.7, 1.09, 39.83], [2.88, 3.14, 39.58], [2.88, 1.09, 36.65], [0.7, 3.14, 36.4], [2.88, 1.09, 33.95], [0.7, 3.14, 33.69], [0.26, 1.15, 30.77], [2.74, 3.14, 30.35], [0.62, 1.1, 28.06], [2.51, 3.13, 27.53], [2.47, 5.13, 48.46], [0.57, 7.19, 48.18], [2.73, 5.14, 45.75], [0.25, 7.19, 45.47], [0.7, 5.19, 42.54], [2.88, 7.24, 42.28], [0.7, 5.19, 39.83], [2.88, 7.24, 39.58], [2.88, 5.19, 36.65], [0.7, 7.24, 36.4], [2.88, 5.19, 33.95], [0.7, 7.24, 33.69], [0.26, 5.13, 30.77], [2.75, 7.23, 30.57], [0.63, 5.18, 28.06], [2.5, 7.27, 27.88], [2.47, 9.24, 48.46], [0.57, 11.29, 48.18], [2.73, 9.24, 45.75], [0.25, 11.29, 45.47], [0.7, 9.29, 42.54], [2.88, 11.35, 42.28], [0.7, 9.3, 39.83], [2.88, 11.35, 39.58], [2.88, 9.29, 36.65], [0.7, 11.35, 36.4], [2.88, 9.3, 33.95], [0.7, 11.35, 33.69], [0.29, 9.29, 30.78], [2.75, 11.35, 30.58], [0.6, 9.29, 28.03], [2.5, 11.32, 27.9]], "largest_force_eV_per_A": 0.049}, "run_times": ["structure search with the learned potential PET-MAD and D3 (102 atoms): 139 s on 16 vCPUs (AMD EPYC).", "r²SCAN+rVV10 potentials and edges of a bulk crystal in our DFT code, 2 runs (3 to 4 atoms): 6 to 10 s each on 16 vCPUs (AMD EPYC).", "HSE06 band edges of a bulk crystal in our DFT code, 2 runs (3 to 4 atoms): 6 to 9 s each on 16 vCPUs (AMD EPYC).", "r²SCAN+rVV10 relaxation of a slab in our DFT code, 3 runs (48 to 102 atoms): 44 to 437 s each on 16 vCPUs (AMD EPYC, Intel Xeon).", "r²SCAN+rVV10 single point of a slab in our DFT code, 3 runs (48 to 102 atoms): 35 to 444 s each on 16 vCPUs (Intel Xeon)."]}